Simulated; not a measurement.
{"formula": "Ti2VAl", "space_group": "Cmcm", "property": "Bader charges", "method": {"name": "r²SCAN, with Bader's analysis of the density", "program": "our DFT code", "known_error": "In our tests on over 100 crystals, our DFT code's and VASP's mean charges of an element differed by 0.01 e in the median, and by about 0.3 e at most, in perchlorates, where our DFT code's match a calculation with all the electrons."}, "notes": ["A Bader charge is not an oxidation state: in a salt it's usually smaller, and in an alloy it also counts how the atoms share the space.", "Our own script averages the atoms' charges, and gives any maximum of the density on a bond between two like atoms of a non-metal or metalloid to those atoms.", "Electrons between the atoms, as in an electride, count as an atom's unless the density has a maximum there.", "The remaining notes are on the crystal's structure and ground state.", "r²SCAN can give a metal moments that are too large, or that the real one lacks, and can choose the wrong order."], "values": {"mean_charges_e": {"Ti": 0.76, "V": -0.28, "Al": -1.23}, "mean_basin_volumes_Å3": {"Ti": 13.1, "V": 17.0, "Al": 21.0}}, "structure": {"cell": {"a": 6.139, "b": 9.247, "c": 4.529}, "sites": [["Ti", "8g", 0.2454, 0.1064, 0.25], ["V", "4c", 0, 0.3633, 0.25], ["Al", "4c", 0, 0.8469, 0.25]], "relaxed_in": "r²SCAN", "starting_structure": "a guess, made by putting other elements into another crystal's structure, and relaxing or resizing it with learned potentials"}, "ground_state": {"method": "r²SCAN", "program": "our DFT code", "energy_above_hull_meV_per_atom": 3, "magnetic_order": "ferromagnetic"}, "run_times": {"this_property": ["Our DFT code, r²SCAN single point with Bader charges (8 atoms, 672 k-points, spin-polarised): 12 s on 16 vCPUs (AMD EPYC)."]}}